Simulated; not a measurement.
{"formula": "La5AgSn3", "space_group": "P6_3/mcm", "property": "magnetic ordering temperature, exchange couplings and magnons", "method": {"name": "r²SCAN linear response, with a classical Monte Carlo", "program": "The DFT code and UppASD 6.0.2"}, "notes": ["The spins are turned slightly, with all the electrons free to relax, and the energy is mapped on E = −Σ J e·e over pairs of unit vectors, so a positive J favours parallel spins.", "The Curie–Weiss temperature is much rougher than an ordering temperature, and can have the wrong sign where couplings compete.", "A coupling's neighbours are the number of such pairs that an atom of its first site has, on average.", "An element's sites are numbered as they come in the structure.", "The values leave out spin–orbit coupling.", "The remaining notes are on the crystal's structure and ground state.", "r²SCAN can give a metal moments that are too large, or that the real one lacks, and can choose the wrong order."], "caution": "Some of these results are doubtful; see the notes after them.", "structure": {"cell": {"a": 9.776, "c": 6.929}, "sites": [["La", "4d", "1/3", "2/3", 0], ["La", "6g", 0.2758, 0, 0.25], ["Ag", "2b", 0, 0, 0], ["Sn", "6g", 0.623, 0, 0.25]], "relaxed_in": "r²SCAN", "starting_structure": "a guess, made by putting other elements into another crystal's structure, and relaxing or resizing it with learned potentials"}, "values": {"curie_temperature_K": 244, "mean_field_temperature_K": 479, "curie_weiss_temperature_K": 479, "model_keeps_the_order": true, "magnon_bandwidth_meV": 530, "mean_spins_with_what_they_induce_μB": {"La1": 0.99}, "chief_couplings": [{"pair": "La1–La1", "distance_Å": 3.46, "neighbours": 2, "J_meV": 46.1}, {"pair": "La1–La1", "distance_Å": 5.64, "neighbours": 3, "J_meV": 14.2}, {"pair": "La1–La1", "distance_Å": 6.62, "neighbours": 6, "J_meV": -1.8}, {"pair": "La1–La1", "distance_Å": 6.93, "neighbours": 2, "J_meV": 2.2}, {"pair": "La1–La1", "distance_Å": 8.94, "neighbours": 6, "J_meV": -2.2}, {"pair": "La1–La1", "distance_Å": 10.39, "neighbours": 2, "J_meV": 3.2}]}, "ground_state": {"method": "r²SCAN", "program": "dft", "energy_above_hull_meV_per_atom": 17, "magnetic_order": "ferromagnetic"}, "notes_on_the_results": {"notes": ["No d or f shell in it has a moment of over 0.25 μB, so the model takes the atoms with the largest moments for its spins. Such moments needn't act as rigid spins, so its temperatures may be far off.", "In this calculation it is a metal. The moment on La2 (0.24 μB) counts as induced, and not as a spin. Induced moments are by Hirshfeld's partitioning.", "All of one atom's couplings add up to: La1 +124 meV. The model fades them out between 12 and 24 Å, and each sum is of the faded ones, though the chief couplings are given whole.", "In the model this order is stable against every small turn, so no spiral, canting or other order lies lower.", "Moments this small change their size as they turn, which the model leaves out, so the temperatures may be wrong by a factor of two or more.", "The magnons are from linear spin-wave theory without anisotropy, and the stiffness D of ħω = Dq² is 540 meV Å², the geometric mean of three principal values that run from 410 to 930. That is an exchange stiffness A of 1.5 pJ/m. But the long waves depend too much on distant couplings for that to be given as a value. The higher magnons would be broadened by the electrons' spin flips. The model holds these small moments at a fixed size, so its magnons may be far off.", "The response is on a k-mesh of 175 points, with a smearing of 0.1 eV.", "A metal's distant couplings converge slowly. In our test on 142 metals of up to 16 atoms, by the force theorem, a k-mesh 1.5 times as fine, with the couplings faded out by 36 Å, changed the mean-field temperature by a median 1%. It changed those stiffnesses and magnon speeds that we would give as values by a median 3%, and one in ten by over 14%, and it reversed the order's stability against small turns in 9 of the metals."]}, "run_times": {"this_property": ["r²SCAN single point (18 atoms, 36 k-points, spin-polarised, light settings): 32 s on 4 vCPUs (AMD EPYC).", "r²SCAN single point with exchange couplings (18 atoms, 175 k-points, spin-polarised): 13 min on 16 vCPUs (Intel Xeon).", "UppASD, classical Heisenberg Monte Carlo temperature scan with the model's ground state and spin waves (4 spins and 798 couplings per cell, supercells of some thousands of spins): 4.6 min on 2 vCPUs (AMD EPYC).", "Together these used 3.8 vCPU-hours."]}}